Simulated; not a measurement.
{"formula": "AgSbBr6", "space_group": "P4_2/m", "property": "Bader charges", "method": {"name": "r²SCAN+rVV10, with Bader's analysis of the density", "program": "our DFT code", "known_error": "In our tests on over 100 crystals, our DFT code's and VASP's mean charges of an element differed by 0.01 e in the median, and by about 0.3 e at most, in perchlorates, where our DFT code's match a calculation with all the electrons."}, "notes": ["A Bader charge is not an oxidation state: in a salt it's usually smaller, and in an alloy it also counts how the atoms share the space.", "Our own script averages the atoms' charges, and gives any maximum of the density on a bond between two like atoms of a non-metal or metalloid to those atoms.", "The values leave out spin–orbit coupling.", "The remaining notes are on the crystal's structure and ground state.", "r²SCAN+rVV10 puts Cu's and Ag's filled d levels too high, so such a compound's gap is typically 1 to 2 eV too narrow, and can close."], "structure": {"cell": {"a": 6.428, "c": 11.467}, "sites": [["Ag", "2e", 0, 0, 0.25], ["Sb", "2c", 0, 0.5, 0], ["Br", "4j", 0.2485, 0.1893, 0], ["Br", "8k", 0.2269, 0.6732, 0.1608]], "relaxed_in": "r²SCAN+rVV10", "starting_structure": "a guess, made by putting other elements into another crystal's structure, and relaxing or resizing it with learned potentials"}, "values": {"mean_charges_e": {"Ag": 0.56, "Sb": 1.81, "Br": -0.39}, "mean_basin_volumes_Å3": {"Ag": 20.5, "Sb": 15.2, "Br": 33.5}}, "ground_state": {"method": "r²SCAN+rVV10", "program": "our DFT code", "energy_above_hull_meV_per_atom": 0, "magnetic_order": "none"}, "run_times": {"this_property": ["Our DFT code, r²SCAN+rVV10 single point with Bader charges (16 atoms, 96 k-points): 18 s on 16 vCPUs (Intel Xeon)."]}}